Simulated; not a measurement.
{"formula": "CaFeRhC2", "space_group": "I-4m2", "property": "magnetic ordering temperature, exchange couplings and magnons", "method": {"name": "r²SCAN linear response, with a classical Monte Carlo", "program": "The DFT code and UppASD 6.0.2"}, "notes": ["The spins are turned slightly, with all the electrons free to relax, and the energy is mapped on E = −Σ J e·e over pairs of unit vectors, so a positive J favours parallel spins.", "The Curie–Weiss temperature is much rougher than an ordering temperature, and can have the wrong sign where couplings compete.", "A coupling's neighbours are the number of such pairs that an atom of its first site has, on average.", "The remaining notes are on the crystal's structure and ground state.", "r²SCAN can give a metal moments that are too large, or that the real one lacks, and can choose the wrong order."], "caution": "Some of these results are doubtful; see the notes after them.", "values": {"neel_temperature_K": 89, "mean_field_temperature_K": 182, "curie_weiss_temperature_K": -187, "model_keeps_the_order": true, "magnon_bandwidth_meV": 281, "fastest_magnon_speed_km_per_s": 99, "slowest_magnon_speed_km_per_s": 34, "mean_spins_with_what_they_induce_μB": {"Fe": 0.96}, "chief_couplings": [{"pair": "Fe–Fe", "distance_Å": 3.57, "neighbours": 2, "spins": "opposed", "J_meV": -15.0}, {"pair": "Fe–Fe", "distance_Å": 3.57, "neighbours": 2, "spins": "parallel", "J_meV": 11.2}, {"pair": "Fe–Fe", "distance_Å": 5.05, "neighbours": 4, "spins": "opposed", "J_meV": -10.7}, {"pair": "Fe–Fe", "distance_Å": 7.14, "neighbours": 2, "spins": "parallel", "J_meV": 4.5}, {"pair": "Fe–Fe", "distance_Å": 7.14, "neighbours": 2, "spins": "parallel", "J_meV": 0.0}, {"pair": "Fe–Fe", "distance_Å": 7.61, "neighbours": 4, "spins": "parallel", "J_meV": 0.7}, {"pair": "Fe–Fe", "distance_Å": 7.61, "neighbours": 4, "spins": "opposed", "J_meV": -0.7}, {"pair": "Fe–Fe", "distance_Å": 7.61, "neighbours": 8, "spins": "half opposed", "J_meV": -0.1}, {"pair": "Fe–Fe", "distance_Å": 7.98, "neighbours": 4, "spins": "opposed", "J_meV": -0.9}, {"pair": "Fe–Fe", "distance_Å": 7.98, "neighbours": 4, "spins": "parallel", "J_meV": 0.0}, {"pair": "Fe–Fe", "distance_Å": 10.43, "neighbours": 8, "spins": "half opposed", "J_meV": -0.5}, {"pair": "Fe–Fe", "distance_Å": 10.43, "neighbours": 8, "spins": "half opposed", "J_meV": 0.0}, {"pair": "Fe–Fe", "distance_Å": 10.71, "neighbours": 2, "spins": "parallel", "J_meV": -0.9}, {"pair": "Fe–Fe", "distance_Å": 10.71, "neighbours": 2, "spins": "opposed", "J_meV": -0.5}]}, "structure": {"cell": {"a": 3.569, "c": 10.209}, "sites": [["Ca", "2a", 0, 0, 0], ["Fe", "2c", 0, 0.5, 0.25], ["Rh", "2d", 0, 0.5, 0.75], ["C", "4e", 0, 0, 0.3407]], "relaxed_in": "r²SCAN", "starting_structure": "a guess, made by putting other elements into a known structure and scaling its cell"}, "ground_state": {"method": "r²SCAN", "program": "dft", "energy_above_hull_meV_per_atom": 361, "magnetic_order": "antiferromagnetic"}, "notes_on_the_results": {"notes": ["In this calculation it is a metal.", "All of one atom's couplings add up to: Fe +109 meV. In such a sum each counts as positive where it favours this order. The model fades them out between 12 and 24 Å, and each sum is of the faded ones, though the chief couplings are given whole. Pairs that the crystal's symmetry relates have different couplings in this order, which no Heisenberg model on a rigid lattice would give. One cause may be that the order strains the cell, so that the pairs' lengths differ from those listed by up to 0.15 Å. The couplings are therefore averaged for all but the magnons, and then add up to: Fe +46.9 meV. In the model, parallel spins lie 48 meV per spin above this order, with the structure held.", "In the model this order is stable against every small turn, so no spiral, canting or other order lies lower.", "Moments this small change their size as they turn, which the model leaves out, so the temperatures may be wrong by a factor of two or more. Couplings that oppose this order cancel 32% of those that favour it. The Monte Carlo's figure is sensitive to errors in that share.", "The magnons are from linear spin-wave theory without anisotropy. The higher magnons would be broadened by the electrons' spin flips. The model holds these small moments at a fixed size, so its magnons may be far off.", "The response is on a k-mesh of 810 points, with a smearing of 0.1 eV.", "A metal's distant couplings converge slowly. In our test on 142 metals of up to 16 atoms, by the force theorem, a k-mesh 1.5 times as fine, with the couplings faded out by 36 Å, changed the mean-field temperature by a median 1%. It changed those stiffnesses and magnon speeds that we would give as values by a median 3%, and one in ten by over 14%, and it reversed the order's stability against small turns in 9 of the metals.", "The remaining notes are on the crystal's structure and ground state.", "In its magnetic order, a distortion strains the crystal by up to 1.6% and shifts atoms by up to 0.08 Å, which is averaged out in the structure that is given."]}, "run_times": {"this_property": ["r²SCAN single point (10 atoms, 120 k-points, spin-polarised, light settings): 16 s on 4 vCPUs (AMD EPYC).", "r²SCAN single point with exchange couplings (10 atoms, 810 k-points, spin-polarised): 9.5 min on 16 vCPUs (Intel Xeon).", "UppASD, classical Heisenberg Monte Carlo temperature scan with the model's ground state and spin waves (2 spins and 904 couplings per cell, supercells of some thousands of spins): 6.2 min on 2 vCPUs (AMD EPYC).", "Together these used 2.7 vCPU-hours."]}}